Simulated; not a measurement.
{"formula": "Mg2Pt3Sb", "space_group": "R-3m", "property": "Bader charges", "method": {"name": "r²SCAN, with Bader's analysis of the density", "program": "our DFT code", "known_error": "In our tests on over 100 crystals, our DFT code's and VASP's mean charges of an element differed by 0.01 e in the median, and by about 0.3 e at most, in perchlorates, where our DFT code's match a calculation with all the electrons."}, "notes": ["A Bader charge is not an oxidation state: in a salt it's usually smaller, and in an alloy it also counts how the atoms share the space.", "Our own script averages the atoms' charges, and gives any maximum of the density on a bond between two like atoms of a non-metal or metalloid to those atoms.", "Electrons between the atoms, as in an electride, count as an atom's unless the density has a maximum there.", "The values leave out spin–orbit coupling."], "structure": {"cell": {"a": 5.516, "c": 12.39}, "sites": [["Mg", "6c", 0, 0, 0.3749], ["Pt", "9d", 0.5, 0, 0.5], ["Sb", "3a", 0, 0, 0]], "relaxed_in": "r²SCAN", "starting_structure": "a guess, made by putting other elements into a structure that a learned potential had relaxed, and scaling its cell"}, "values": {"mean_charges_e": {"Mg": 1.63, "Pt": -1.21, "Sb": 0.38}, "mean_basin_volumes_Å3": {"Mg": 6.6, "Pt": 25.2, "Sb": 20.0}}, "ground_state": {"method": "r²SCAN", "program": "our DFT code", "energy_above_hull_meV_per_atom": 180, "magnetic_order": "none"}, "run_times": {"this_property": ["Our DFT code, r²SCAN single point with Bader charges (6 atoms, 1,024 k-points): 18 s on 4 vCPUs (AMD EPYC)."]}}